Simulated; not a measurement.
{"material": "P-4m2 Ga₂AsP(112) [zincblende (110)] on Cmcm CaSO₄(001)", "family": "junctions of semiconductors and insulators", "design": {"substrate": "CaSO4", "film": "Ga2AsP", "fit": 1}, "method": "One abrupt interface between two stoichiometric slabs in vacuum, at 0 K, with the film strained to the substrate. Indices are on the axes of each space group's standard setting. Each crystal was relaxed beforehand in r²SCAN+rVV10 in VASP. The learned potential PET-MAD ranked its faces and endings, and with D3 chose the arrangement, and but for magnetic metals and some other magnets set the film's thinning and inner displacements and each slab's far face, which DFT holds as they are. r²SCAN+rVV10 in our DFT code (PAW, 480 eV, dipole correction) relaxed up to 6 Å on each side of the interface, and the same atoms of each slab alone, for up to three pairs of endings. The values are those of the pair with the highest work of separation less the cost of its two cuts, which is the potential's less what the bare slabs gain in DFT. Band edges are those of the unstrained bulk crystals in HSE06, plus any spin–orbit shift from r²SCAN in VASP, lined up by the atoms' potentials in each slab's middle, and followed to the interface along any field there.", "check_against_measurements": {"summary": "The valence offsets were compared with published measurements on 103 pairs, whatever face was measured, and the conduction offsets on 40, many of them derived from measured gaps. They were 0.91 and 0.93 eV off (root mean square). Half of the valence offsets were within 0.38 eV, but 19 missed by over 1 eV, and the worst by 3.9 eV. Sorted afterwards, those with a face that is said to be made neutral by a partly filled plane, or with a warning of a field, did no better than predicting no change, and those with a gap of over 6 eV were about 1.2 eV off. The work and the dipole are unchecked. About a fifth of the library was added after this comparison: most of its magnets, ordered alloys and semimetals, every crystal of over 24 atoms, and those with Pr, Nd or a noble gas.", "properties": {"valence offset": {"bar": "missed, with a mean error in a change of 0.92 eV, against a bar of 0.35 and 1.76 for predicting no change", "least_change_taken_as_resolved": "0.95 eV"}, "conduction offset": {"bar": "missed, with a mean error in a change of 0.70 eV, against a bar of 0.35 and 1.42 for predicting no change", "least_change_taken_as_resolved": "0.95 eV"}}}, "warnings": ["Ga₂AsP is a small ordered cell, which stands for a crystal whose mixed atoms are usually disordered. Its gap and band edges may differ from a random one's by a few tenths of an eV.", "Nothing tests how far the two crystals would react in time, or whether this interface could be grown. Other faces, endings or oxygen contents can give very different values."], "substrate": {"formula": "CaSO4", "space_group": "Cmcm", "lattice_lengths_A": [6.945, 6.18, 6.971], "face": "(001)", "cells_in_the_ending": 1, "outer_planes_before_relaxing": "O, CaSO₂ at 1.2 Å, O at 2.4 Å", "on_the_relaxed_bare_face": "each element's outermost atom lies at a depth of 0.0 Å for O, 1.1 Å for S and 1.2 Å for Ca", "hse06_gap_eV": 8.22, "r2scan_rvv10_gap_without_spin_orbit_coupling_eV": 6.95, "spin_orbit_coupling_included": false, "bare_ionisation_energy_eV": 8.57, "bare_electron_affinity_eV": 0.35}, "film": {"formula": "Ga2AsP", "space_group": "P-4m2", "lattice_lengths_A": [3.912, 3.912, 5.561], "face": "(112)", "cells_in_the_ending": 1, "outer_planes_before_relaxing": "Ga₂AsP, Ga₂AsP at 2.0 Å", "on_the_relaxed_bare_face": "each element's outermost atom lies at a depth of 0.0 Å for As, 0.1 Å for P and 0.7 Å for Ga", "note": "The lattice lengths are the unstrained crystal's, and the bare levels the strained film's.", "hse06_gap_eV": 1.76, "r2scan_rvv10_gap_without_spin_orbit_coupling_eV": 1.45, "spin_orbit_coupling_included": true, "bare_ionisation_energy_eV": 5.37, "bare_electron_affinity_eV": 3.61}, "fit": "2 cells of Ga₂AsP(112) on 4 of CaSO₄(001), with [02-1] along [1-10], in 85.8 Å² and 240 atoms; the film is strained by +3.1% and −4.1% in the plane and +0.8% along its normal", "values": {"valence_offset_eV": 3.29, "conduction_offset_eV": -3.17, "work_of_separation_J_per_m2": 0.2, "shortest_distance_across_A": 2.85, "interface_dipole_eV": 0.09, "alignment": "straddling (type I), with the lower conduction edge in Ga₂AsP and the higher valence edge in Ga₂AsP"}, "standard_errors": {}, "definitions": {"valence_offset_eV": "The film's valence edge less the substrate's.", "conduction_offset_eV": "The film's conduction edge less the substrate's.", "work_of_separation_J_per_m2": "The energy to part the interface into two relaxed slabs, with the film still strained.", "shortest_distance_across_A": "The shortest distance between an atom of the substrate and one of the film.", "interface_dipole_eV": "How far joining raises the film's levels against the substrate's, from where a common vacuum level puts them."}, "search": ["the learned potential PET-MAD, with D3's dispersion, relaxed 32 placings, and has a work of separation of 0.19 J/m² for this one", "CaSO₄ ends, before relaxing and in one cell of its face, in O, CaSO₂ at 1.2 Å, O at 2.4 Å", "Ga₂AsP ends, before relaxing and in one cell of its face, in Ga₂AsP, Ga₂AsP at 2.0 Å", "Ga₂AsP's indices are on its ordered cell's axes, and its (112) is the (110) face of its parent zincblende"], "other_endings": [], "bonding": "shortest distance across 2.85 Å (P–O, the film's atom first); contacts within 1.17 times their covalent radii and 0.7 Å of both atoms' shortest: none", "structure": {"cell_A": [[-9.297, 0.0, 0.0], [3.568, -9.234, 0.0], [0.0, 0.0, 57.6]], "symbols": "O Ca S O O O O Ca S O O O O Ca S O O O O Ca S O O O O Ca S O O O O Ca S O O O O Ca S O O O O Ca S O O O O Ca S O O O O Ca S O O O O Ca S O O O O Ca S O O O O Ca S O O O O Ca S O O O O Ca S O O O O Ca S O O O O Ca S O O O O Ca S O O O O Ca S O O O O Ca S O O O O Ca S O O O O Ca S O O O O Ca S O O O O Ca S O O O Ga As P Ga Ga As P Ga Ga As P Ga Ga As P Ga Ga As P Ga Ga As P Ga Ga As P Ga Ga As P Ga Ga As P Ga Ga As P Ga Ga As P Ga Ga As P Ga Ga As P Ga Ga As P Ga Ga As P Ga Ga As P Ga Ga As P Ga Ga As P Ga Ga As P Ga Ga As P Ga Ga As P Ga Ga As P Ga Ga As P Ga Ga As P Ga", "substrate_atoms": 144, "positions_from_the_learned_potential_A": [[-1.33, -3.74, 6.59], [-4.05, -0.69, 7.81], [-1.94, -3.05, 7.72], [-3.43, -3.16, 7.71], [-1.66, -1.59, 7.7], [-1.4, -3.66, 8.97], [-3.8, -0.96, 10.08], [-1.15, -3.93, 11.26], [-3.21, -1.62, 11.27], [-1.74, -1.48, 11.27], [-3.52, -3.06, 11.27], [-3.81, -0.95, 12.45], [-1.38, -3.67, 13.57], [-4.03, -0.69, 14.75], [-1.97, -3.01, 14.75], [-3.44, -3.15, 14.75], [-1.66, -1.57, 14.75], [-1.38, -3.67, 15.93], [-3.81, -0.95, 17.06], [-1.15, -3.93, 18.24], [-3.22, -1.61, 18.24], [-1.75, -1.47, 18.24], [-3.53, -3.05, 18.24], [-3.81, -0.95, 19.42], [-1.38, -3.67, 20.54], [-4.05, -0.69, 21.7], [-1.97, -3.0, 21.72], [-3.44, -3.15, 21.73], [-1.66, -1.56, 21.72], [-1.37, -3.66, 22.91], [-3.72, -0.93, 23.98], [-1.14, -3.92, 25.17], [-3.28, -1.61, 25.22], [-1.81, -1.46, 25.4], [-3.53, -3.07, 25.16], [-4.03, -0.99, 26.32], [2.78, -8.36, 6.59], [0.06, -5.3, 7.81], [2.16, -7.67, 7.72], [0.68, -7.78, 7.71], [-6.85, -6.21, 7.7], [2.71, -8.28, 8.97], [0.31, -5.57, 10.08], [2.96, -8.55, 11.26], [0.9, -6.23, 11.27], [-6.93, -6.09, 11.27], [0.59, -7.68, 11.27], [0.3, -5.56, 12.45], [2.73, -8.29, 13.57], [0.07, -5.31, 14.75], [2.14, -7.63, 14.75], [0.67, -7.77, 14.75], [-6.85, -6.19, 14.75], [2.73, -8.29, 15.93], [0.3, -5.56, 17.06], [2.95, -8.54, 18.24], [0.89, -6.22, 18.24], [-6.94, -6.09, 18.24], [0.58, -7.67, 18.24], [0.3, -5.56, 19.42], [2.73, -8.29, 20.54], [0.07, -5.31, 21.74], [2.13, -7.62, 21.72], [0.66, -7.76, 21.72], [-6.86, -6.17, 21.72], [2.71, -8.27, 22.91], [0.35, -5.57, 24.12], [2.93, -8.57, 25.16], [0.86, -6.2, 25.37], [2.34, -6.1, 25.43], [0.55, -7.65, 25.38], [0.23, -5.5, 26.5], [-5.98, -3.74, 6.59], [-8.7, -0.69, 7.81], [-6.59, -3.05, 7.72], [1.22, -3.16, 7.71], [-6.31, -1.59, 7.7], [-6.05, -3.66, 8.97], [-8.45, -0.96, 10.08], [-5.8, -3.93, 11.26], [-7.86, -1.62, 11.27], [-6.39, -1.48, 11.27], [1.13, -3.06, 11.27], [-8.46, -0.95, 12.45], [-6.03, -3.67, 13.57], [-8.68, -0.69, 14.75], [-6.62, -3.01, 14.75], [1.21, -3.15, 14.75], [-6.31, -1.57, 14.75], [-6.03, -3.67, 15.93], [-8.46, -0.95, 17.06], [-5.8, -3.93, 18.24], [-7.87, -1.61, 18.24], [-6.4, -1.47, 18.24], [1.12, -3.05, 18.24], [-8.46, -0.95, 19.42], [-6.03, -3.67, 20.54], [-8.69, -0.69, 21.71], [-6.63, -3.01, 21.72], [1.2, -3.15, 21.72], [-6.32, -1.56, 21.73], [-6.05, -3.67, 22.92], [-8.51, -1.01, 24.0], [-5.8, -3.95, 25.21], [-7.91, -1.55, 25.24], [-6.43, -1.46, 25.2], [1.08, -3.01, 25.35], [-8.47, -0.78, 26.36], [-1.87, -8.36, 6.59], [-4.59, -5.3, 7.81], [-2.48, -7.67, 7.72], [-3.97, -7.78, 7.71], [-2.2, -6.21, 7.7], [-1.94, -8.28, 8.97], [-4.34, -5.57, 10.08], [-1.69, -8.55, 11.26], [-3.75, -6.23, 11.27], [-2.28, -6.09, 11.27], [-4.06, -7.68, 11.27], [-4.35, -5.56, 12.45], [-1.92, -8.29, 13.57], [-4.57, -5.31, 14.75], [-2.51, -7.63, 14.75], [-3.98, -7.77, 14.75], [-2.2, -6.19, 14.75], [-1.92, -8.29, 15.93], [-4.35, -5.56, 17.06], [-1.69, -8.54, 18.24], [-3.76, -6.22, 18.24], [-2.29, -6.09, 18.24], [-4.07, -7.67, 18.24], [-4.35, -5.56, 19.42], [-1.92, -8.29, 20.54], [-4.58, -5.3, 21.71], [-2.52, -7.62, 21.72], [-3.99, -7.76, 21.72], [-2.2, -6.18, 21.73], [-1.93, -8.29, 22.91], [-4.38, -5.6, 23.98], [-1.71, -8.54, 25.16], [-3.76, -6.19, 25.2], [-2.28, -6.08, 25.14], [-4.06, -7.65, 25.25], [-4.31, -5.48, 26.35], [1.33, -8.25, 50.33], [0.32, -6.14, 51.01], [-5.73, -8.52, 50.88], [-1.96, -5.98, 50.3], [-5.14, -7.47, 48.84], [-3.18, -0.55, 48.74], [-2.81, -7.48, 48.71], [0.85, -5.14, 48.81], [-2.11, -6.29, 46.77], [-5.85, -8.6, 46.78], [0.23, -6.3, 46.8], [1.04, -8.58, 46.73], [0.91, -5.17, 44.83], [-2.82, -7.48, 44.79], [-3.18, -0.55, 44.8], [-5.21, -7.43, 44.76], [1.08, -8.63, 42.86], [0.21, -6.32, 42.81], [-5.88, -8.62, 42.83], [-2.18, -6.27, 42.78], [-5.19, -7.47, 40.88], [-3.19, -0.54, 40.84], [-2.85, -7.46, 40.85], [0.85, -5.11, 40.81], [-2.16, -6.31, 38.9], [-5.88, -8.61, 38.86], [0.18, -6.3, 38.87], [1.02, -8.56, 38.83], [0.88, -5.15, 36.93], [-2.85, -7.45, 36.88], [-3.22, -0.52, 36.9], [-5.24, -7.4, 36.85], [1.04, -8.6, 34.95], [0.18, -6.29, 34.91], [-5.91, -8.6, 34.92], [-8.64, -1.62, 34.88], [-5.2, -7.44, 32.98], [-3.2, -0.52, 32.95], [-2.86, -7.42, 32.92], [0.83, -5.05, 32.92], [-2.16, -6.32, 30.89], [-5.86, -8.58, 30.94], [0.17, -6.3, 31.02], [1.03, -8.53, 30.95], [1.0, -4.89, 29.34], [0.13, -2.72, 28.72], [-3.08, -0.32, 28.91], [-4.99, -7.0, 29.32], [-5.1, -3.63, 50.33], [-6.11, -1.52, 51.01], [-2.87, -3.9, 50.88], [-8.4, -1.36, 50.3], [-2.27, -2.86, 48.84], [-6.04, -5.17, 48.74], [0.06, -2.86, 48.71], [-5.58, -0.52, 48.81], [-8.55, -1.67, 46.77], [-2.99, -3.98, 46.78], [-6.21, -1.69, 46.8], [-5.39, -3.96, 46.73], [-5.52, -0.55, 44.83], [0.05, -2.86, 44.79], [-6.05, -5.16, 44.8], [-2.35, -2.81, 44.76], [-5.36, -4.01, 42.86], [-6.22, -1.7, 42.81], [-3.01, -4.0, 42.83], [-8.61, -1.65, 42.78], [-2.32, -2.85, 40.88], [-6.05, -5.16, 40.84], [0.02, -2.84, 40.85], [-5.58, -0.49, 40.81], [-8.59, -1.69, 38.9], [-3.02, -4.0, 38.86], [-6.25, -1.68, 38.87], [-5.41, -3.94, 38.83], [-5.56, -0.53, 36.93], [0.01, -2.84, 36.88], [-6.08, -5.14, 36.9], [-2.38, -2.78, 36.85], [-5.39, -3.99, 34.95], [-6.25, -1.68, 34.91], [-3.05, -3.98, 34.92], [-2.21, -6.24, 34.88], [-2.34, -2.84, 32.97], [-6.07, -5.12, 32.93], [0.0, -2.79, 32.92], [-5.6, -0.45, 32.92], [-8.6, -1.69, 30.88], [-3.05, -4.0, 30.95], [-6.26, -1.67, 30.99], [-5.45, -3.93, 30.87], [-5.32, -0.22, 29.42], [-2.69, -7.33, 28.68], [-6.04, -4.96, 28.83], [-2.15, -2.4, 29.4]], "relaxed_positions_A": [[-1.33, -3.74, 6.59], [-4.05, -0.69, 7.81], [-1.94, -3.05, 7.72], [-3.43, -3.16, 7.71], [-1.66, -1.59, 7.7], [-1.4, -3.66, 8.97], [-3.8, -0.96, 10.08], [-1.15, -3.93, 11.26], [-3.21, -1.62, 11.27], [-1.74, -1.48, 11.27], [-3.52, -3.06, 11.27], [-3.81, -0.95, 12.45], [-1.38, -3.67, 13.57], [-4.03, -0.69, 14.75], [-1.97, -3.01, 14.75], [-3.44, -3.15, 14.75], [-1.66, -1.57, 14.75], [-1.38, -3.67, 15.93], [-3.81, -0.95, 17.06], [-1.15, -3.93, 18.24], [-3.22, -1.61, 18.24], [-1.75, -1.47, 18.24], [-3.53, -3.05, 18.24], [-3.81, -0.95, 19.42], [-1.38, -3.67, 20.54], [-4.04, -0.69, 21.71], [-1.97, -3.0, 21.73], [-3.44, -3.15, 21.73], [-1.66, -1.56, 21.72], [-1.37, -3.66, 22.91], [-3.74, -0.93, 23.97], [-1.15, -3.92, 25.19], [-3.28, -1.6, 25.21], [-1.81, -1.45, 25.37], [-3.53, -3.07, 25.15], [-4.02, -1.0, 26.32], [2.78, -8.36, 6.59], [0.06, -5.3, 7.81], [2.16, -7.67, 7.72], [0.68, -7.78, 7.71], [-6.85, -6.21, 7.7], [2.71, -8.28, 8.97], [0.31, -5.57, 10.08], [2.96, -8.55, 11.26], [0.9, -6.23, 11.27], [-6.93, -6.09, 11.27], [0.59, -7.68, 11.27], [0.3, -5.56, 12.45], [2.73, -8.29, 13.57], [0.07, -5.31, 14.75], [2.14, -7.63, 14.75], [0.67, -7.77, 14.75], [-6.85, -6.19, 14.75], [2.73, -8.29, 15.93], [0.3, -5.56, 17.06], [2.95, -8.54, 18.24], [0.89, -6.22, 18.24], [-6.94, -6.09, 18.24], [0.58, -7.67, 18.24], [0.3, -5.56, 19.42], [2.73, -8.29, 20.54], [0.07, -5.31, 21.75], [2.13, -7.62, 21.72], [0.66, -7.76, 21.72], [-6.86, -6.17, 21.71], [2.72, -8.27, 22.91], [0.35, -5.55, 24.1], [2.93, -8.56, 25.17], [0.85, -6.2, 25.35], [2.34, -6.1, 25.4], [0.54, -7.65, 25.34], [0.22, -5.51, 26.48], [-5.98, -3.74, 6.59], [-8.7, -0.69, 7.81], [-6.59, -3.05, 7.72], [1.22, -3.16, 7.71], [-6.31, -1.59, 7.7], [-6.05, -3.66, 8.97], [-8.45, -0.96, 10.08], [-5.8, -3.93, 11.26], [-7.86, -1.62, 11.27], [-6.39, -1.48, 11.27], [1.13, -3.06, 11.27], [-8.46, -0.95, 12.45], [-6.03, -3.67, 13.57], [-8.68, -0.69, 14.75], [-6.62, -3.01, 14.75], [1.21, -3.15, 14.75], [-6.31, -1.57, 14.75], [-6.03, -3.67, 15.93], [-8.46, -0.95, 17.06], [-5.8, -3.93, 18.24], [-7.87, -1.61, 18.24], [-6.4, -1.47, 18.24], [1.12, -3.05, 18.24], [-8.46, -0.95, 19.42], [-6.03, -3.67, 20.54], [-8.69, -0.69, 21.71], [-6.63, -3.01, 21.73], [1.2, -3.15, 21.71], [-6.32, -1.56, 21.73], [-6.05, -3.67, 22.92], [-8.52, -1.0, 23.99], [-5.81, -3.95, 25.23], [-7.92, -1.55, 25.23], [-6.44, -1.45, 25.18], [1.08, -3.01, 25.33], [-8.47, -0.79, 26.35], [-1.87, -8.36, 6.59], [-4.59, -5.3, 7.81], [-2.48, -7.67, 7.72], [-3.97, -7.78, 7.71], [-2.2, -6.21, 7.7], [-1.94, -8.28, 8.97], [-4.34, -5.57, 10.08], [-1.69, -8.55, 11.26], [-3.75, -6.23, 11.27], [-2.28, -6.09, 11.27], [-4.06, -7.68, 11.27], [-4.35, -5.56, 12.45], [-1.92, -8.29, 13.57], [-4.57, -5.31, 14.75], [-2.51, -7.63, 14.75], [-3.98, -7.77, 14.75], [-2.2, -6.19, 14.75], [-1.92, -8.29, 15.93], [-4.35, -5.56, 17.06], [-1.69, -8.54, 18.24], [-3.76, -6.22, 18.24], [-2.29, -6.09, 18.24], [-4.07, -7.67, 18.24], [-4.35, -5.56, 19.42], [-1.92, -8.29, 20.54], [-4.58, -5.29, 21.71], [-2.52, -7.62, 21.72], [-3.99, -7.76, 21.72], [-2.2, -6.18, 21.73], [-1.93, -8.29, 22.9], [-4.4, -5.58, 23.98], [-1.71, -8.54, 25.17], [-3.77, -6.19, 25.18], [-2.29, -6.07, 25.11], [-4.07, -7.65, 25.23], [-4.31, -5.49, 26.35], [1.33, -8.24, 50.33], [0.33, -6.13, 51.01], [-5.73, -8.51, 50.88], [-1.96, -5.97, 50.3], [-5.13, -7.46, 48.84], [-3.17, -0.54, 48.75], [-2.8, -7.46, 48.71], [0.86, -5.12, 48.81], [-2.11, -6.28, 46.78], [-5.85, -8.59, 46.78], [0.23, -6.29, 46.8], [1.05, -8.56, 46.73], [0.91, -5.16, 44.83], [-2.81, -7.46, 44.79], [-3.18, -0.54, 44.81], [-5.21, -7.41, 44.76], [1.08, -8.62, 42.86], [0.22, -6.3, 42.82], [-5.87, -8.61, 42.83], [-2.17, -6.25, 42.79], [-5.18, -7.45, 40.88], [-3.18, -0.53, 40.84], [-2.84, -7.45, 40.85], [0.86, -5.09, 40.81], [-2.15, -6.29, 38.9], [-5.88, -8.6, 38.86], [0.19, -6.29, 38.88], [1.03, -8.55, 38.83], [0.88, -5.13, 36.93], [-2.85, -7.44, 36.89], [-3.21, -0.51, 36.9], [-5.24, -7.39, 36.86], [1.05, -8.59, 34.95], [0.18, -6.28, 34.91], [-5.91, -8.59, 34.92], [-8.64, -1.61, 34.88], [-5.19, -7.43, 32.99], [-3.19, -0.51, 32.95], [-2.86, -7.41, 32.92], [0.83, -5.04, 32.93], [-2.16, -6.32, 30.9], [-5.85, -8.56, 30.94], [0.17, -6.29, 31.02], [1.03, -8.52, 30.95], [0.99, -4.89, 29.36], [0.13, -2.72, 28.71], [-3.08, -0.31, 28.92], [-4.99, -6.99, 29.31], [-5.1, -3.62, 50.33], [-6.1, -1.51, 51.01], [-2.86, -3.89, 50.88], [-8.39, -1.35, 50.3], [-2.27, -2.84, 48.84], [-6.04, -5.16, 48.75], [0.06, -2.85, 48.71], [-5.58, -0.51, 48.81], [-8.54, -1.66, 46.78], [-2.98, -3.97, 46.78], [-6.2, -1.68, 46.8], [-5.39, -3.95, 46.73], [-5.52, -0.54, 44.83], [0.05, -2.85, 44.79], [-6.04, -5.15, 44.81], [-2.34, -2.8, 44.76], [-5.35, -4.0, 42.86], [-6.21, -1.69, 42.82], [-3.01, -3.99, 42.83], [-8.61, -1.64, 42.79], [-2.32, -2.84, 40.88], [-6.05, -5.14, 40.84], [0.02, -2.83, 40.85], [-5.57, -0.48, 40.81], [-8.58, -1.68, 38.9], [-3.02, -3.98, 38.86], [-6.24, -1.67, 38.88], [-5.41, -3.93, 38.83], [-5.55, -0.52, 36.93], [0.02, -2.82, 36.89], [-6.08, -5.13, 36.9], [-2.37, -2.77, 36.86], [-5.38, -3.97, 34.95], [-6.25, -1.66, 34.91], [-3.04, -3.97, 34.92], [-2.21, -6.23, 34.88], [-2.34, -2.83, 32.99], [-6.06, -5.11, 32.92], [-0.0, -2.78, 32.92], [-5.6, -0.44, 32.93], [-8.62, -1.68, 30.89], [-3.05, -4.0, 30.96], [-6.27, -1.67, 30.99], [-5.46, -3.92, 30.86], [-5.33, -0.22, 29.43], [-2.68, -7.32, 28.68], [-6.06, -4.95, 28.81], [-2.14, -2.39, 29.42]], "largest_force_eV_per_A": 0.079}, "run_times": ["structure search with the learned potential PET-MAD and D3 (240 atoms): 669 s on 16 vCPUs (Intel Xeon).", "r²SCAN+rVV10 potentials and edges of a bulk crystal in our DFT code, 2 runs (4 to 12 atoms): 5 to 7 s each on 16 vCPUs (AMD EPYC, Intel Xeon).", "HSE06 band edges of a bulk crystal in our DFT code, 2 runs (4 to 12 atoms): 6 to 8 s each on 16 vCPUs (AMD EPYC).", "r²SCAN+rVV10 relaxation of a slab in our DFT code, 3 runs (96 to 240 atoms): 101 to 674 s each on 16 vCPUs (Intel Xeon).", "r²SCAN+rVV10 single point of a slab in our DFT code, 3 runs (96 to 240 atoms): 89 to 700 s each on 16 vCPUs (Intel Xeon)."]}